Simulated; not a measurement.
{"material": "Pnma Ru₂Si(010) on Fd-3m MgSc₂S₄(110)", "family": "metals on semiconductors and insulators", "design": {"substrate": "MgSc2S4", "film": "Ru2Si", "fit": 1}, "method": "One abrupt interface between two stoichiometric slabs in vacuum, at 0 K, with the film strained to the substrate. Indices are on the axes of each space group's standard setting. Each crystal was relaxed beforehand in r²SCAN+rVV10 in VASP. The learned potential PET-MAD ranked its faces and endings, and with D3 chose the arrangement, and but for magnetic metals and some other magnets set the film's thinning and inner displacements and each slab's far face, which DFT holds as they are. r²SCAN+rVV10 in our DFT code (PAW, 480 eV, dipole correction) relaxed up to 6 Å on each side of the interface, and the same atoms of each slab alone, for up to three pairs of endings. The values are those of the pair with the highest work of separation less the cost of its two cuts, which is the potential's less what the bare slabs gain in DFT. Band edges are those of the unstrained bulk crystals in HSE06, plus any spin–orbit shift from r²SCAN in VASP, lined up by the atoms' potentials in each slab's middle, and followed to the interface along any field there.", "check_against_measurements": {"summary": "The barriers were compared with published measurements on 249 pairs, whatever face was measured and with a pair's two barriers related by its measured gap, and were 0.45 eV off for electrons and 0.53 for holes (root mean square), with the largest misses on wide gaps. Their differences between two substrates under one metal beat predicting none, though for electrons only narrowly without the gaps of over 5 eV, but those between two metals on one substrate didn't: they were 0.44 eV off against 0.38, though 70% of those measured at 0.2 eV or more had the right sign. The works were compared with those of 62 pairs, mostly from liquid drops on ceramics or glass and then raised by 28% (the median by which the solid metals' calculated surface energies exceed their liquids' measured surface tensions), and were 0.76 J/m² too high on average, most of all on nitrides, SiC and diamond, and their differences were worse than predicting none (1.04 against 0.54 J/m²). The dipole is unchecked. Where two metals' barriers were calculated to differ by 0.65 eV or more, the measured difference was typically a third of that, so a ranking of metals is the calculation's, and may not hold in real contacts. The 25 electron barriers that were calculated at 0.6 eV or less, with 1.5 eV or more for holes, were 0.5 eV too low on average. About a fifth of the library was added after this comparison: most of its magnets, ordered alloys and semimetals, every crystal of over 24 atoms, and those with Pr, Nd or a noble gas. Eleven electron barriers with those metals, seven of them Cr's, were then 0.77 eV off, or 0.43 without Cr on BN, which was 2.2 eV too low. Three more were stopped unfinished.", "properties": {"electron barrier": {"bar": "missed, with an error in a change of substrate of 0.63 eV, against a bar of 0.40 and 1.31 for predicting no change", "least_change_taken_as_resolved": "0.65 eV"}, "hole barrier": {"bar": "missed, with an error in a change of substrate of 0.80 eV, against a bar of 0.40 and 1.71 for predicting no change", "least_change_taken_as_resolved": "0.8 eV"}}, "failed": {"a barrier's change between two metals on one substrate": "an error of 0.44 eV, against a bar of 0.40 and 0.38 for predicting no change", "work of separation": "an error in a change of 1.04 J/m², against a bar of 0.45 and 0.54 for predicting no change"}}, "known_limit": "Against measurements of liquid metals on crystals with a gap, this method's works of separation did worse than predicting no change. They are those of ideal, clean faces, and can be many times the measured ones, above all on diamond, SiC and nitrides. Our DFT code often warns that a k-mesh, which is shifted off Γ, lacks the crystal's symmetry. For 107 bulk crystals with that warning, the HSE06 gaps were within 0.1 eV of VASP's. Its effect on the slabs is untested.", "warnings": ["Nothing tests how far the two crystals would react in time, or whether this interface could be grown. Other faces, endings or oxygen contents can give very different values."], "caution": "Some of these results are doubtful; see the notes after them.", "substrate": {"formula": "MgSc2S4", "space_group": "Fd-3m", "lattice_lengths_A": [10.634, 10.634, 10.634], "face": "(110)", "cells_in_the_ending": 1, "outer_planes_before_relaxing": "ScS₂, Mg₂Sc₂S₄ at 2.0 Å (the cut goes through a plane of Sc₂S₄, and leaves it partly filled, with ScS₂)", "on_the_relaxed_bare_face": "each element's outermost atom lies at a depth of 0.0 Å for S, 0.4 Å for Sc and 1.6 Å for Mg", "hse06_gap_eV": 2.61, "r2scan_rvv10_gap_without_spin_orbit_coupling_eV": 1.96, "spin_orbit_coupling_included": false, "bare_ionisation_energy_eV": 6.31, "bare_electron_affinity_eV": 3.71}, "film": {"formula": "Ru2Si", "space_group": "Pnma", "lattice_lengths_A": [5.26, 4.004, 7.383], "face": "(010)", "cells_in_the_ending": 1, "outer_planes_before_relaxing": "Ru₄Si₂, Ru₄Si₂ at 2.0 Å", "on_the_relaxed_bare_face": "each element's outermost atom lies at a depth of 0.0 Å for Si and 0.0 Å for Ru", "note": "The lattice lengths are the unstrained crystal's, and the bare levels the strained film's.", "bare_work_function_eV": 4.86}, "fit": "2 cells of Ru₂Si(010) on 1 of MgSc₂S₄(110), with [001] along [1-10], in 80.0 Å² and 142 atoms; the film is strained by +1.8% and +1.1% in the plane and −1.7% along its normal", "values": {"electron_barrier_eV": 0.71, "hole_barrier_eV": 1.9, "work_of_separation_J_per_m2": 1.63, "shortest_distance_across_A": 2.29, "interface_dipole_eV": 0.44}, "standard_errors": {}, "definitions": {"electron_barrier_eV": "The substrate's conduction edge less the Fermi level.", "hole_barrier_eV": "The Fermi level less the substrate's valence edge.", "work_of_separation_J_per_m2": "The energy to part the interface into two relaxed slabs, with the film still strained.", "shortest_distance_across_A": "The shortest distance between an atom of the substrate and one of the film.", "interface_dipole_eV": "How far joining raises the film's levels against the substrate's, from where a common vacuum level puts them."}, "search": ["the learned potential PET-MAD, with D3's dispersion, relaxed 32 placings, and has a work of separation of 1.84 J/m² for this one", "MgSc₂S₄ ends, before relaxing and in one cell of its face, in ScS₂, Mg₂Sc₂S₄ at 2.0 Å (the cut goes through a plane of Sc₂S₄, and leaves it partly filled, with ScS₂)", "Ru₂Si ends, before relaxing and in one cell of its face, in Ru₄Si₂, Ru₄Si₂ at 2.0 Å"], "other_endings": [], "bonding": "shortest distance across 2.29 Å (Ru–S, the film's atom first); contacts within 1.17 times their covalent radii and 0.7 Å of both atoms' shortest: Ru–S 10.0 per nm² at 2.29–2.68 Å, Ru–Sc 2.5 per nm² at 2.43–2.74 Å, Ru–Mg 2.5 per nm² at 2.91–3.01 Å, Si–Sc 2.5 per nm² at 2.99–3.10 Å", "structure": {"cell_A": [[7.52, 0.0, 0.0], [0.0, 10.634, 0.0], [0.0, 0.0, 43.2]], "symbols": "S Sc S Mg Mg Sc Sc S S S S S S Sc Sc S S Mg Mg Sc Sc S S S S S S Sc Sc S S Mg Mg Sc Sc S S S S S S Sc Sc S S Mg Mg Sc Sc S S S S S S Sc Sc S S Mg Mg Sc Sc S S S S S Sc S Ru Ru Ru Ru Si Si Ru Ru Ru Ru Si Si Ru Ru Ru Ru Si Si Ru Ru Ru Ru Si Si Ru Ru Ru Ru Si Si Ru Ru Ru Ru Si Si Ru Ru Ru Ru Si Si Ru Ru Ru Ru Si Si Ru Ru Ru Ru Si Si Ru Ru Ru Ru Si Si Ru Ru Ru Ru Si Si Ru Ru Ru Ru Si Si", "substrate_atoms": 70, "positions_from_the_learned_potential_A": [[3.78, 6.37, 6.65], [3.76, 4.11, 7.17], [3.76, 1.55, 6.99], [3.76, 7.93, 8.48], [7.52, 5.18, 9.05], [2.06, 1.17, 8.83], [5.46, 1.18, 8.83], [5.6, 3.83, 8.79], [5.71, 9.4, 8.73], [1.92, 3.83, 8.78], [1.8, 9.39, 8.72], [3.76, 1.48, 10.6], [0.0, 1.29, 10.38], [0.0, 9.35, 10.49], [3.76, 4.07, 10.68], [3.76, 6.58, 10.7], [7.52, 6.78, 10.74], [0.0, 2.66, 12.49], [3.76, 0.0, 12.49], [5.64, 6.65, 12.49], [1.88, 6.65, 12.49], [1.77, 9.23, 12.49], [1.99, 4.07, 12.49], [5.75, 9.23, 12.49], [5.53, 4.07, 12.49], [0.0, 6.72, 14.26], [3.76, 6.57, 14.26], [3.76, 3.99, 14.37], [0.0, 9.3, 14.37], [0.0, 1.25, 14.48], [3.76, 1.41, 14.48], [3.76, 7.98, 16.25], [0.0, 5.32, 16.25], [1.88, 1.33, 16.25], [5.64, 1.33, 16.25], [5.53, 3.91, 16.25], [5.75, 9.38, 16.25], [1.99, 3.91, 16.25], [1.77, 9.38, 16.25], [3.76, 1.41, 18.02], [0.0, 1.25, 18.02], [0.0, 9.3, 18.13], [3.76, 3.99, 18.13], [3.76, 6.57, 18.24], [0.0, 6.72, 18.24], [7.51, 2.61, 20.03], [3.74, 10.55, 19.92], [5.65, 6.64, 20.0], [1.87, 6.67, 20.01], [1.7, 9.23, 20.06], [1.98, 4.07, 19.92], [5.73, 9.18, 20.03], [5.56, 4.07, 19.98], [7.49, 6.66, 21.86], [3.77, 6.56, 21.77], [3.76, 4.02, 21.7], [7.42, 9.19, 21.98], [7.19, 1.15, 22.0], [3.88, 1.41, 21.88], [3.73, 8.15, 23.72], [0.1, 5.51, 24.1], [1.8, 1.2, 23.19], [5.47, 1.21, 23.94], [5.6, 3.91, 23.9], [5.79, 9.35, 24.09], [1.64, 3.75, 23.17], [1.69, 9.41, 23.67], [3.18, 1.22, 25.25], [3.35, 3.74, 24.91], [2.72, 6.33, 25.12], [0.12, 5.17, 36.43], [7.08, 7.83, 36.43], [4.87, 6.0, 36.55], [2.33, 8.65, 36.55], [2.4, 6.06, 36.54], [4.8, 8.73, 36.53], [3.35, 10.28, 34.53], [3.85, 7.62, 34.52], [5.97, 9.51, 34.61], [1.23, 6.85, 34.61], [1.04, 9.28, 34.61], [6.17, 6.62, 34.61], [0.13, 5.18, 32.63], [7.06, 7.84, 32.64], [5.02, 5.95, 32.61], [2.17, 8.61, 32.61], [2.49, 6.17, 32.62], [4.7, 8.82, 32.62], [3.31, 10.27, 30.66], [3.92, 7.63, 30.66], [5.98, 9.52, 30.68], [1.24, 6.88, 30.71], [0.93, 9.33, 30.66], [6.3, 6.61, 30.67], [0.07, 5.19, 28.74], [7.14, 7.85, 28.75], [5.01, 6.06, 28.71], [2.22, 8.66, 28.71], [2.33, 6.28, 28.74], [4.88, 8.73, 28.64], [3.42, 10.23, 26.84], [3.72, 7.63, 26.78], [6.13, 9.27, 26.52], [1.02, 6.72, 26.65], [1.07, 9.29, 26.68], [6.06, 6.81, 26.72], [0.12, 10.48, 36.43], [7.08, 2.51, 36.43], [4.87, 0.69, 36.55], [2.33, 3.33, 36.55], [2.4, 0.74, 36.54], [4.8, 3.41, 36.53], [3.35, 4.96, 34.53], [3.85, 2.3, 34.52], [5.97, 4.19, 34.61], [1.23, 1.53, 34.61], [1.04, 3.97, 34.61], [6.17, 1.3, 34.61], [0.13, 10.5, 32.63], [7.06, 2.52, 32.64], [5.02, 0.63, 32.61], [2.17, 3.29, 32.61], [2.49, 0.85, 32.62], [4.7, 3.5, 32.62], [3.29, 4.97, 30.62], [3.87, 2.29, 30.61], [5.94, 4.15, 30.66], [1.18, 1.47, 30.64], [0.93, 3.94, 30.64], [6.21, 1.4, 30.63], [0.11, 10.48, 28.63], [6.99, 2.53, 28.55], [5.03, 0.48, 28.7], [2.19, 3.24, 28.72], [2.45, 0.82, 28.7], [4.75, 3.7, 28.68], [3.2, 4.97, 26.99], [4.46, 2.23, 26.9], [6.17, 4.5, 26.41], [1.34, 1.5, 26.66], [0.9, 3.91, 26.79], [6.54, 1.05, 26.71]], "relaxed_positions_A": [[3.78, 6.37, 6.65], [3.76, 4.11, 7.17], [3.76, 1.55, 6.99], [3.76, 7.93, 8.48], [7.52, 5.18, 9.05], [2.06, 1.17, 8.83], [5.46, 1.18, 8.83], [5.6, 3.83, 8.79], [5.71, 9.4, 8.73], [1.92, 3.83, 8.78], [1.8, 9.39, 8.72], [3.76, 1.48, 10.6], [0.0, 1.29, 10.38], [0.0, 9.35, 10.49], [3.76, 4.07, 10.68], [3.76, 6.58, 10.7], [7.52, 6.78, 10.74], [0.0, 2.66, 12.49], [3.76, 0.0, 12.49], [5.64, 6.65, 12.49], [1.88, 6.65, 12.49], [1.77, 9.23, 12.49], [1.99, 4.07, 12.49], [5.75, 9.23, 12.49], [5.53, 4.07, 12.49], [0.0, 6.72, 14.26], [3.76, 6.57, 14.26], [3.76, 3.99, 14.37], [0.0, 9.3, 14.37], [0.0, 1.25, 14.48], [3.76, 1.41, 14.48], [3.76, 7.98, 16.25], [0.0, 5.32, 16.25], [1.88, 1.33, 16.25], [5.64, 1.33, 16.25], [5.53, 3.91, 16.25], [5.75, 9.38, 16.25], [1.99, 3.91, 16.25], [1.77, 9.38, 16.25], [3.76, 1.41, 18.02], [0.0, 1.25, 18.02], [0.0, 9.3, 18.13], [3.76, 3.99, 18.13], [3.76, 6.57, 18.24], [0.0, 6.72, 18.24], [7.52, 2.62, 20.04], [3.73, 10.55, 19.93], [5.65, 6.65, 20.01], [1.86, 6.67, 20.02], [1.69, 9.23, 20.05], [1.99, 4.07, 19.91], [5.72, 9.18, 20.01], [5.56, 4.07, 19.96], [7.49, 6.66, 21.85], [3.77, 6.55, 21.77], [3.78, 4.0, 21.72], [7.41, 9.2, 21.99], [7.2, 1.16, 22.0], [3.88, 1.4, 21.89], [3.75, 8.15, 23.69], [0.08, 5.48, 24.11], [1.8, 1.21, 23.22], [5.47, 1.22, 23.96], [5.58, 3.9, 23.88], [5.79, 9.36, 24.07], [1.66, 3.76, 23.17], [1.72, 9.42, 23.6], [3.19, 1.24, 25.3], [3.34, 3.78, 24.93], [2.76, 6.34, 25.17], [0.11, 5.17, 36.48], [7.08, 7.83, 36.48], [4.86, 6.01, 36.6], [2.32, 8.65, 36.6], [2.39, 6.06, 36.59], [4.79, 8.73, 36.59], [3.34, 10.28, 34.58], [3.84, 7.62, 34.57], [5.97, 9.51, 34.66], [1.22, 6.85, 34.66], [1.03, 9.28, 34.66], [6.16, 6.62, 34.66], [0.13, 5.18, 32.68], [7.05, 7.84, 32.69], [5.02, 5.95, 32.66], [2.17, 8.61, 32.66], [2.49, 6.17, 32.67], [4.7, 8.82, 32.67], [3.32, 10.3, 30.71], [3.9, 7.66, 30.71], [5.97, 9.52, 30.72], [1.23, 6.89, 30.74], [0.95, 9.35, 30.7], [6.27, 6.65, 30.71], [0.07, 5.17, 28.75], [7.13, 7.83, 28.76], [5.01, 6.06, 28.74], [2.25, 8.66, 28.74], [2.32, 6.28, 28.78], [4.88, 8.76, 28.68], [3.43, 10.25, 26.89], [3.74, 7.65, 26.81], [6.14, 9.26, 26.54], [1.02, 6.76, 26.67], [1.07, 9.25, 26.75], [6.06, 6.8, 26.73], [0.11, 10.49, 36.48], [7.08, 2.51, 36.48], [4.86, 0.69, 36.6], [2.32, 3.33, 36.6], [2.39, 0.74, 36.59], [4.79, 3.42, 36.59], [3.34, 4.96, 34.58], [3.84, 2.3, 34.57], [5.97, 4.19, 34.66], [1.22, 1.53, 34.66], [1.03, 3.97, 34.66], [6.16, 1.3, 34.66], [0.13, 10.5, 32.68], [7.05, 2.52, 32.69], [5.02, 0.63, 32.66], [2.17, 3.29, 32.66], [2.49, 0.85, 32.67], [4.7, 3.5, 32.67], [3.28, 5.0, 30.67], [3.87, 2.32, 30.67], [5.94, 4.19, 30.7], [1.18, 1.49, 30.68], [0.95, 3.96, 30.67], [6.22, 1.4, 30.7], [0.1, 10.45, 28.69], [7.01, 2.51, 28.62], [5.03, 0.52, 28.76], [2.19, 3.21, 28.74], [2.43, 0.79, 28.74], [4.76, 3.69, 28.73], [3.19, 4.95, 27.05], [4.5, 2.27, 26.9], [6.15, 4.49, 26.43], [1.3, 1.43, 26.69], [0.88, 3.86, 26.82], [6.52, 1.05, 26.76]], "largest_force_eV_per_A": 0.065}, "notes_on_the_results": {"warnings": ["MgSc₂S₄'s bare levels, and so the dipole, are those of its partly filled plane, and may be far from a real surface's. So may the line-up, where the crystals hardly bond.", "Alone, the slab of MgSc₂S₄ has rearranged, moving an atom of S by 1.5 Å, much as in the joined cell. Its bare levels are that slab's, and the work is measured against it."]}, "run_times": ["structure search with the learned potential PET-MAD and D3 (142 atoms): 293 s on 16 vCPUs (Intel Xeon).", "r²SCAN+rVV10 potentials and edges of a bulk crystal in our DFT code (14 atoms): 10 s on 16 vCPUs (AMD EPYC).", "HSE06 band edges of a bulk crystal in our DFT code (14 atoms): 12 s on 16 vCPUs (AMD EPYC).", "r²SCAN+rVV10 relaxation of a slab in our DFT code, 3 runs (70 to 142 atoms): 56 to 262 s each on 16 vCPUs (Intel Xeon).", "r²SCAN+rVV10 single point of a slab in our DFT code, 3 runs (70 to 142 atoms): 71 to 376 s each on 16 vCPUs (Intel Xeon)."]}